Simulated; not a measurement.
{"material": "Pm-3m MgAu(110) on F-43m AgI(110)", "family": "metals on semiconductors and insulators", "design": {"substrate": "AgI", "film": "MgAu", "fit": 1}, "method": "One abrupt interface between two stoichiometric slabs in vacuum, at 0 K, with the film strained to the substrate. Indices are on the axes of each space group's standard setting. Each crystal was relaxed beforehand in r²SCAN+rVV10 in VASP. The learned potential PET-MAD ranked its faces and endings, and with D3 chose the arrangement, and but for magnetic metals and some other magnets set the film's thinning and inner displacements and each slab's far face, which DFT holds as they are. r²SCAN+rVV10 in our DFT code (PAW, 480 eV, dipole correction) relaxed up to 6 Å on each side of the interface, and the same atoms of each slab alone, for up to three pairs of endings. The values are those of the pair with the highest work of separation less the cost of its two cuts, which is the potential's less what the bare slabs gain in DFT. Band edges are those of the unstrained bulk crystals in HSE06, plus any spin–orbit shift from r²SCAN in VASP, lined up by the atoms' potentials in each slab's middle, and followed to the interface along any field there.", "check_against_measurements": {"summary": "The barriers were compared with published measurements on 249 pairs, whatever face was measured and with a pair's two barriers related by its measured gap, and were 0.45 eV off for electrons and 0.53 for holes (root mean square), with the largest misses on wide gaps. Their differences between two substrates under one metal beat predicting none, though for electrons only narrowly without the gaps of over 5 eV, but those between two metals on one substrate didn't: they were 0.44 eV off against 0.38, though 70% of those measured at 0.2 eV or more had the right sign. The works were compared with those of 62 pairs, mostly from liquid drops on ceramics or glass and then raised by 28% (the median by which the solid metals' calculated surface energies exceed their liquids' measured surface tensions), and were 0.76 J/m² too high on average, most of all on nitrides, SiC and diamond, and their differences were worse than predicting none (1.04 against 0.54 J/m²). The dipole is unchecked. Where two metals' barriers were calculated to differ by 0.65 eV or more, the measured difference was typically a third of that, so a ranking of metals is the calculation's, and may not hold in real contacts. The 25 electron barriers that were calculated at 0.6 eV or less, with 1.5 eV or more for holes, were 0.5 eV too low on average. About a fifth of the library was added after this comparison: most of its magnets, ordered alloys and semimetals, every crystal of over 24 atoms, and those with Pr, Nd or a noble gas. Eleven electron barriers with those metals, seven of them Cr's, were then 0.77 eV off, or 0.43 without Cr on BN, which was 2.2 eV too low. Three more were stopped unfinished.", "properties": {"electron barrier": {"bar": "missed, with an error in a change of substrate of 0.63 eV, against a bar of 0.40 and 1.31 for predicting no change", "least_change_taken_as_resolved": "0.65 eV"}, "hole barrier": {"bar": "missed, with an error in a change of substrate of 0.80 eV, against a bar of 0.40 and 1.71 for predicting no change", "least_change_taken_as_resolved": "0.8 eV"}}, "failed": {"a barrier's change between two metals on one substrate": "an error of 0.44 eV, against a bar of 0.40 and 0.38 for predicting no change", "work of separation": "an error in a change of 1.04 J/m², against a bar of 0.45 and 0.54 for predicting no change"}}, "known_limit": "Against measurements of liquid metals on crystals with a gap, this method's works of separation did worse than predicting no change. They are those of ideal, clean faces, and can be many times the measured ones, above all on diamond, SiC and nitrides. Our DFT code often warns that a k-mesh, which is shifted off Γ, lacks the crystal's symmetry. For 107 bulk crystals with that warning, the HSE06 gaps were within 0.1 eV of VASP's. Its effect on the slabs is untested.", "warnings": ["Nothing tests how far the two crystals would react in time, or whether this interface could be grown. Other faces, endings or oxygen contents can give very different values."], "caution": "Some of these results are doubtful; see the notes after them.", "substrate": {"formula": "AgI", "space_group": "F-43m", "lattice_lengths_A": [6.512, 6.512, 6.512], "face": "(110)", "cells_in_the_ending": 1, "outer_planes_before_relaxing": "AgI, AgI at 2.3 Å", "on_the_relaxed_bare_face": "each element's outermost atom lies at a depth of 0.0 Å for I and 1.3 Å for Ag", "hse06_gap_eV": 2.28, "r2scan_rvv10_gap_without_spin_orbit_coupling_eV": 1.75, "spin_orbit_coupling_included": true, "bare_ionisation_energy_eV": 6.19, "bare_electron_affinity_eV": 3.91}, "film": {"formula": "MgAu", "space_group": "Pm-3m", "lattice_lengths_A": [3.253, 3.253, 3.253], "face": "(110)", "cells_in_the_ending": 1, "outer_planes_before_relaxing": "MgAu, MgAu at 2.3 Å", "on_the_relaxed_bare_face": "each element's outermost atom lies at a depth of 0.0 Å for Mg and 0.2 Å for Au", "note": "The lattice lengths are the unstrained crystal's, and the bare levels the strained film's.", "bare_work_function_eV": 4.19}, "fit": "2 cells of MgAu(110) on 1 of AgI(110), with [1-10] along [1-10], in 30.0 Å² and 36 atoms; the film is strained by +0.1% and +0.1% in the plane and +0.1% along its normal", "values": {"electron_barrier_eV": 0.77, "hole_barrier_eV": 1.5, "work_of_separation_J_per_m2": 0.84, "shortest_distance_across_A": 2.77, "interface_dipole_eV": -0.5}, "standard_errors": {}, "definitions": {"electron_barrier_eV": "The substrate's conduction edge less the Fermi level.", "hole_barrier_eV": "The Fermi level less the substrate's valence edge.", "work_of_separation_J_per_m2": "The energy to part the interface into two relaxed slabs, with the film still strained.", "shortest_distance_across_A": "The shortest distance between an atom of the substrate and one of the film.", "interface_dipole_eV": "How far joining raises the film's levels against the substrate's, from where a common vacuum level puts them."}, "search": ["the learned potential PET-MAD, with D3's dispersion, relaxed 32 placings, and has a work of separation of 0.97 J/m² for this one", "AgI ends, before relaxing and in one cell of its face, in AgI, AgI at 2.3 Å", "MgAu ends, before relaxing and in one cell of its face, in MgAu, MgAu at 2.3 Å"], "other_endings": [], "bonding": "shortest distance across 2.77 Å (Au–Ag, the film's atom first); contacts within 1.17 times their covalent radii and 0.7 Å of both atoms' shortest: Au–Ag 6.7 per nm² at 2.77–2.80 Å, Mg–I 3.3 per nm² at 2.93 Å, Mg–Ag 6.7 per nm² at 3.00–3.01 Å", "structure": {"cell_A": [[4.605, 0.0, 0.0], [0.0, 6.512, 0.0], [0.0, 0.0, 40.96]], "symbols": "Ag I Ag I Ag I Ag I Ag I Ag I Ag I Ag I Mg Au Mg Au Mg Au Mg Au Mg Au Mg Au Mg Au Mg Au Mg Au Mg Au", "substrate_atoms": 16, "positions_from_the_learned_potential_A": [[1.87, 2.56, 7.85], [4.21, 1.72, 6.52], [0.27, 0.2, 8.75], [2.48, 5.03, 9.03], [2.3, 3.26, 11.22], [0.0, 1.63, 11.22], [0.0, 0.0, 13.53], [2.3, 4.88, 13.53], [2.3, 3.26, 15.83], [0.0, 1.63, 15.83], [0.0, 0.0, 18.13], [2.3, 4.88, 18.13], [2.21, 3.07, 20.25], [4.53, 1.5, 20.56], [4.53, 0.36, 23.16], [2.23, 4.94, 22.42], [2.2, 0.43, 34.44], [4.51, 2.06, 34.28], [4.51, 0.43, 32.08], [2.21, 2.06, 32.09], [2.21, 0.43, 29.79], [4.52, 2.06, 29.79], [4.52, 0.45, 27.53], [2.21, 2.05, 27.43], [2.21, 0.46, 25.09], [4.5, 2.12, 25.3], [2.2, 3.69, 34.44], [4.51, 5.31, 34.28], [4.51, 3.69, 32.08], [2.21, 5.31, 32.09], [2.21, 3.68, 29.79], [4.52, 5.31, 29.79], [4.52, 3.66, 27.57], [2.21, 5.33, 27.43], [2.2, 3.66, 25.04], [4.51, 5.25, 25.43]], "relaxed_positions_A": [[1.87, 2.56, 7.85], [4.21, 1.72, 6.52], [0.27, 0.2, 8.75], [2.48, 5.03, 9.03], [2.3, 3.26, 11.22], [0.0, 1.63, 11.22], [0.0, 0.0, 13.53], [2.3, 4.88, 13.53], [2.3, 3.26, 15.83], [0.0, 1.63, 15.83], [0.0, 0.0, 18.13], [2.3, 4.88, 18.13], [2.23, 3.07, 20.27], [4.54, 1.52, 20.53], [4.53, 0.36, 23.19], [2.22, 4.98, 22.4], [2.21, 0.43, 34.51], [4.51, 2.06, 34.35], [4.51, 0.43, 32.15], [2.21, 2.06, 32.15], [2.21, 0.43, 29.86], [4.52, 2.06, 29.86], [4.52, 0.45, 27.6], [2.22, 2.04, 27.43], [2.22, 0.45, 25.12], [4.52, 2.1, 25.34], [2.21, 3.69, 34.51], [4.51, 5.31, 34.35], [4.51, 3.68, 32.15], [2.21, 5.31, 32.15], [2.21, 3.68, 29.86], [4.52, 5.31, 29.86], [4.52, 3.66, 27.61], [2.22, 5.32, 27.45], [2.21, 3.67, 25.02], [4.52, 5.28, 25.49]], "largest_force_eV_per_A": 0.018}, "notes_on_the_results": {"warnings": ["Alone, the slab of AgI has rearranged, moving an atom of Ag by 1.5 Å. Its bare levels are that slab's, and the work is measured against it."]}, "run_times": ["structure search with the learned potential PET-MAD and D3 (36 atoms): 59 s on 16 vCPUs (Intel Xeon).", "r²SCAN+rVV10 potentials and edges of a bulk crystal in our DFT code (2 atoms): 6 s on 16 vCPUs (AMD EPYC).", "HSE06 band edges of a bulk crystal in our DFT code (2 atoms): 8 s on 16 vCPUs (AMD EPYC).", "r²SCAN+rVV10 relaxation of a slab in our DFT code, 3 runs (16 to 36 atoms): 18 to 133 s each on 16 vCPUs (Intel Xeon).", "r²SCAN+rVV10 single point of a slab in our DFT code, 3 runs (16 to 36 atoms): 11 to 56 s each on 16 vCPUs (AMD EPYC, Intel Xeon)."]}